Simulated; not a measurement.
{"series": "The Σ9 (111)/(-1-15)[1-10] asymmetric tilt boundary in diamond crystals", "what_changes": "the crystal", "about": "These values are gathered from the members' own records, and the series may have further members that aren't given here. A pair of members is compared in the methods that have both. The methods disagree on it if two put it in opposite orders, each by more than any stated margin, and it's otherwise too close to tell if one is within that margin. Signs are counted likewise. A percentage is null where the mean size is within the margin. Agreement between methods doesn't show that they're right.", "quantities": [{"quantity": "the boundary's energy, in J/m²", "methods_and_checks": [{"for": ["C", "Ge"], "about": "DFT at 0 K in the DFT code, on the lowest form that a search with potentials found, but for any that was set aside. r²SCAN relaxed it, and HSE06 and PBEsol are single points, scaled to their own bulk volumes. The parted faces keep the boundary's repeat, with no larger reconstruction, and may keep part of the boundary. A larger repeat or a further search may find a weaker cut. Our energies of semiconductors' boundaries have no lab check, as we found no usable measurement in Si or Ge."}, {"for": ["Si"], "about": "DFT at 0 K in the DFT code, on the lowest form that a search with potentials found, but for any that was set aside. r²SCAN relaxed it, and HSE06 and PBEsol are single points, scaled to their own bulk volumes. The parted faces keep the boundary's repeat, or a small multiple of it, with no larger reconstruction, and may keep part of the boundary. A larger repeat or a further search may find a weaker cut. Our energies of semiconductors' boundaries have no lab check, as we found no usable measurement in Si or Ge."}], "members": [{"member": "C", "r²SCAN": 3.309, "HSE06": 3.506, "PBEsol": 3.354}, {"member": "Ge", "r²SCAN": 0.597, "HSE06": 0.614, "PBEsol": 0.474}, {"member": "Si", "r²SCAN": 0.729, "HSE06": 0.716, "PBEsol": 0.607}], "agreement": {"margin": 0.02, "all methods": {"on_each_member's_sign": {"agree": 3, "disagree": 0}, "on_each_pair's_order": {"agree": 3, "disagree": 0}}, "HSE06 against r²SCAN": {"on_each_member's_sign": {"agree": 3, "disagree": 0}, "on_each_pair's_order": {"agree": 3, "disagree": 0}, "mean_difference": 0.067, "mean_absolute_difference_as_percent_of_the_mean_size": 4.9, "mean_absolute_difference_in_changes_between_members_as_percent_of_their_mean_size": 7.7}, "PBEsol against r²SCAN": {"on_each_member's_sign": {"agree": 3, "disagree": 0}, "on_each_pair's_order": {"agree": 3, "disagree": 0}, "mean_difference": -0.0667, "mean_absolute_difference_as_percent_of_the_mean_size": 6.3, "mean_absolute_difference_in_changes_between_members_as_percent_of_their_mean_size": 6.2}}}, {"quantity": "the work of separation, in J/m²", "methods_and_checks": [{"for": ["C", "Ge"], "about": "DFT at 0 K in the DFT code, on the lowest form that a search with potentials found, but for any that was set aside. r²SCAN relaxed it, and HSE06 and PBEsol are single points, scaled to their own bulk volumes. The parted faces keep the boundary's repeat, with no larger reconstruction, and may keep part of the boundary. A larger repeat or a further search may find a weaker cut. Our energies of semiconductors' boundaries have no lab check, as we found no usable measurement in Si or Ge."}, {"for": ["Si"], "about": "DFT at 0 K in the DFT code, on the lowest form that a search with potentials found, but for any that was set aside. r²SCAN relaxed it, and HSE06 and PBEsol are single points, scaled to their own bulk volumes. The parted faces keep the boundary's repeat, or a small multiple of it, with no larger reconstruction, and may keep part of the boundary. A larger repeat or a further search may find a weaker cut. Our energies of semiconductors' boundaries have no lab check, as we found no usable measurement in Si or Ge."}], "members": [{"member": "C", "r²SCAN": 7.35, "HSE06": 7.91, "PBEsol": 7.57}, {"member": "Ge", "r²SCAN": 1.7, "HSE06": 1.63, "PBEsol": 1.6}, {"member": "Si", "r²SCAN": 2.49, "HSE06": 2.51, "PBEsol": 2.34}], "agreement": {"margin": 0.04, "all methods": {"on_each_member's_sign": {"agree": 3, "disagree": 0}, "on_each_pair's_order": {"agree": 3, "disagree": 0}}, "HSE06 against r²SCAN": {"on_each_member's_sign": {"agree": 3, "disagree": 0}, "on_each_pair's_order": {"agree": 3, "disagree": 0}, "mean_difference": 0.17, "mean_absolute_difference_as_percent_of_the_mean_size": 5.6, "mean_absolute_difference_in_changes_between_members_as_percent_of_their_mean_size": 11.2}, "PBEsol against r²SCAN": {"on_each_member's_sign": {"agree": 3, "disagree": 0}, "on_each_pair's_order": {"agree": 3, "disagree": 0}, "mean_difference": -0.01, "mean_absolute_difference_as_percent_of_the_mean_size": 4.1, "mean_absolute_difference_in_changes_between_members_as_percent_of_their_mean_size": 6.5}}}, {"quantity": "the excess volume, in Å³/Å²", "methods_and_checks": [{"for": ["C", "Ge"], "about": "DFT at 0 K in the DFT code, on the lowest form that a search with potentials found, but for any that was set aside. r²SCAN relaxed it, and HSE06 and PBEsol are single points, scaled to their own bulk volumes. The parted faces keep the boundary's repeat, with no larger reconstruction, and may keep part of the boundary. A larger repeat or a further search may find a weaker cut. Our energies of semiconductors' boundaries have no lab check, as we found no usable measurement in Si or Ge."}, {"for": ["Si"], "about": "DFT at 0 K in the DFT code, on the lowest form that a search with potentials found, but for any that was set aside. r²SCAN relaxed it, and HSE06 and PBEsol are single points, scaled to their own bulk volumes. The parted faces keep the boundary's repeat, or a small multiple of it, with no larger reconstruction, and may keep part of the boundary. A larger repeat or a further search may find a weaker cut. Our energies of semiconductors' boundaries have no lab check, as we found no usable measurement in Si or Ge."}], "members": [{"member": "C", "r²SCAN": 0.29}, {"member": "Ge", "r²SCAN": 0.16}, {"member": "Si", "r²SCAN": 0.13}]}]}